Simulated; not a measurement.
{"formula": "VMoNi6", "space_group": "Pmm2", "property": "plasma frequency and Fermi velocity", "method": {"name": "r²SCAN", "program": "The DFT code and BoltzTraP2 26.3.1", "known_error": "In our tests on 28 metals, its plasma frequencies missed the measured ones by 13% in the median and were mostly too high, most of all in the magnets Fe and FeSn, at 1.7 and 2.6 times the measured."}, "notes": ["BoltzTraP2 interpolated the bands from 952 irreducible k-points. The sums over the Fermi surface are at 300 K, without spin–orbit coupling. The plasma frequency is Drude's, unscreened. All electrons are taken to have one mean free path λ, which isn't calculated. Correlations that make electrons heavier are left out."], "values": {"plasma_frequency_eV": 3.1, "rms_fermi_velocity_1e5_m_per_s": 2.33, "resistivity_times_mean_free_path_1e-16_ohm_m2": 13.8, "lowest_plasma_frequency_eV": 2.22, "highest_plasma_frequency_eV": 4.06, "resistivity_times_mean_free_path_along_best_axis_1e-16_ohm_m2": 8.27, "resistivity_times_mean_free_path_along_worst_axis_1e-16_ohm_m2": 24.6}, "structure": {"cell": {"a": 4.137, "b": 4.947, "c": 4.383}, "sites": [["V", "1a", 0, 0, 0], ["Mo", "1d", 0.5, 0.5, 0.3057], ["Ni", "1b", 0, 0.5, 0.9825], ["Ni", "1c", 0.5, 0, 0.3161], ["Ni", "2g", 0, 0.2476, 0.4919], ["Ni", "2h", 0.5, 0.2466, 0.812]], "relaxed_in": "r²SCAN", "starting_structure": "a guess, made by putting other elements into another crystal's structure, and relaxing or resizing it with learned potentials"}, "ground_state": {"method": "r²SCAN", "program": "dft", "energy_above_hull_meV_per_atom": 5, "magnetic_order": "none"}, "notes_on_the_results": {"notes": ["The plasma frequency is 4.06 eV along b, 2.71 along a and 2.22 along c, with a root mean square of 3.10. On their own k-mesh, these sums have 0.76 states per eV and atom at the Fermi level.", "The resistivity times λ is 8.27 × 10⁻¹⁶ Ω m² along b, 17.8 along a and 24.6 along c, with a harmonic mean of 13.8."]}, "run_times": {"this_property": ["r²SCAN single point with band energies (8 atoms, 490 k-points, bands at 144 k-points): 34 s on 4 vCPUs (AMD EPYC).", "r²SCAN single point with band energies, 4 runs (8 atoms, 490 k-points): from 11 s (bands at 320 k-points) to 27 s (bands at 952 k-points) on 16 vCPUs (AMD EPYC), summing to 68 s.", "BoltzTraP2, band interpolation and Boltzmann transport, 3 runs (8 atoms, 6 bands): from 5 s (144 irreducible k-points) to 8 s (952 irreducible k-points) on 4 vCPUs (AMD EPYC), summing to 19 s.", "Together these used 22 vCPU-minutes."]}}